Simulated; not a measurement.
{"formula": "YRhTeO6", "space_group": "P-31c", "property": "phonon spectrum", "method": {"name": "harmonic phonons by finite displacements in r²SCAN", "program": "The DFT code for the forces and phonopy 4.13 for the interpolation, with our own scripts for the force constants and sums", "known_error": "In our tests of r²SCAN on insulators without moments, the highest optical frequency at Γ, without any longitudinal shift, was typically 1.3% from the measured one (91 crystals) and the entropy at 298 K 1.2% (62), with nine in ten within about 6 and 4%, but one soft polar mode was 30% too low."}, "notes": ["The force constants are from frozen waves at 4 distinct wavevectors, on a superlattice that is at least 10 Å across.", "The LO–TO splitting is from Born charges and ε∞ found by perturbation theory with r²SCAN.", "The sums over the modes are given whether or not the crystal survives to each temperature, and leave out anharmonicity and thermal expansion.", "An instability between the calculated wavevectors could be missed, as could a weak one to a uniform strain.", "The Debye temperature is that of a Debye spectrum with the same mean frequency, and can lie far from the usual one, which rests on the sound waves.", "The dispersion's lines are in the reciprocal axes of the conventional cell, and run from Γ up to the wave that doubles the primitive cell. A point with * is interpolated, which is least sure for the lowest branches, and can make a real mode imaginary. At ζ = 0 the longitudinal modes have their shift for that direction.", "The values leave out spin–orbit coupling.", "The remaining notes are on the crystal's structure and ground state.", "In our tests on compounds of Rh, Ir, Pd, Pt or Au with oxygen or a halogen, the gap in r²SCAN was typically 30 to 50% narrower than HSE06's, which may itself be too wide."], "structure": {"cell": {"a": 5.188, "c": 9.68}, "sites": [["Y", "2b", 0, 0, 0], ["Rh", "2c", "1/3", "2/3", 0.25], ["Te", "2d", "2/3", "1/3", 0.25], ["O", "12i", 0.0137, 0.3637, 0.6392]], "relaxed_in": "r²SCAN", "starting_structure": "a guess, made by putting other elements into another crystal's structure, and relaxing or resizing it with learned potentials"}, "values": {"has_imaginary_modes": false, "highest_frequency_cm-1": 720, "optical_frequencies_at_gamma_cm-1": [100, 100, 132, 142, 142, 162, 174, 174, 201, 208, 224, 224, 232, 259, 259, 280, 305, 323, 323, 326, 326, 336, 336, 351, 356, 356, 379, 481, 481, 492, 492, 530, 532, 544, 546, 546, 550, 551, 551, 583, 583, 589, 601, 601, 650, 650, 662, 662, 699, 703, 716], "frequencies_at_zone_boundary_cm-1": {"A": [62, 62, 62, 62, 88, 88, 163, 163, 163, 163, 205, 205, 226, 226, 241, 241, 241, 241, 296, 296, 323, 323, 323, 323, 349, 349, 349, 349, 369, 369, 486, 486, 486, 486, 532, 532, 548, 548, 549, 549, 549, 549, 591, 591, 591, 591, 657, 657, 657, 657, 701, 701, 716, 716], "M": [68, 94, 98, 115, 137, 137, 139, 146, 152, 165, 167, 187, 196, 216, 233, 241, 250, 262, 269, 276, 289, 307, 309, 312, 328, 334, 353, 358, 383, 393, 482, 494, 502, 506, 506, 508, 544, 550, 553, 556, 591, 591, 592, 597, 600, 605, 631, 637, 651, 655, 664, 668, 707, 711], "L": [98, 98, 102, 102, 126, 126, 143, 143, 158, 158, 177, 177, 206, 206, 233, 233, 258, 258, 276, 276, 298, 298, 311, 311, 331, 331, 356, 356, 388, 388, 487, 487, 503, 503, 510, 510, 548, 548, 554, 554, 587, 587, 599, 599, 604, 604, 626, 626, 659, 659, 666, 666, 708, 708]}, "dispersion_cm-1": {"(ζ, 0, 0)": {"ζ = 0": [0, 0, 0, 100, 100, 132, 142, 143, 162, 174, 200, 201, 208, 224, 227, 232, 259, 259, 280, 305, 323, 326, 326, 330, 336, 344, 351, 356, 356, 379, 481, 492, 492, 530, 532, 544, 544, 546, 550, 551, 551, 553, 583, 589, 601, 601, 614, 650, 662, 662, 697, 699, 703, 716], "ζ = 1/4*": [57, 70, 91, 109, 122, 126, 149, 150, 158, 168, 180, 183, 191, 214, 232, 237, 253, 257, 284, 295, 303, 310, 325, 325, 329, 342, 345, 357, 378, 384, 486, 487, 497, 513, 515, 518, 544, 551, 554, 558, 570, 581, 588, 594, 597, 606, 623, 640, 658, 663, 677, 683, 710, 711], "ζ = 1/2": [68, 94, 98, 115, 137, 137, 139, 146, 152, 165, 167, 187, 196, 216, 233, 241, 250, 262, 269, 276, 289, 307, 309, 312, 328, 334, 353, 358, 383, 393, 482, 494, 502, 506, 506, 508, 544, 550, 553, 556, 591, 591, 592, 597, 600, 605, 631, 637, 651, 655, 664, 668, 707, 711]}, "(ζ, ζ, 0)": {"ζ = 0": [0, 0, 0, 100, 100, 132, 142, 143, 162, 174, 200, 201, 208, 224, 227, 232, 259, 259, 280, 305, 323, 326, 326, 330, 336, 344, 351, 356, 356, 379, 481, 492, 492, 530, 532, 544, 544, 546, 550, 551, 551, 553, 583, 589, 601, 601, 614, 650, 662, 662, 697, 699, 703, 716], "ζ = 1/3*": [112, 112, 122, 122, 126, 133, 133, 140, 150, 150, 167, 171, 218, 218, 224, 227, 236, 236, 281, 281, 303, 308, 321, 321, 335, 335, 352, 352, 378, 386, 485, 492, 498, 498, 505, 505, 543, 548, 552, 552, 594, 594, 604, 604, 607, 609, 609, 626, 659, 659, 664, 664, 706, 710], "ζ = 1/2": [68, 94, 98, 115, 137, 137, 139, 146, 152, 165, 167, 187, 196, 216, 233, 241, 250, 262, 269, 276, 289, 307, 309, 312, 328, 334, 353, 358, 383, 393, 482, 494, 502, 506, 506, 508, 544, 550, 553, 556, 591, 591, 592, 597, 600, 605, 631, 637, 651, 655, 664, 668, 707, 711]}, "(0, 0, ζ)": {"ζ = 0": [0, 0, 0, 100, 100, 132, 142, 142, 174, 174, 201, 207, 212, 224, 224, 232, 259, 259, 300, 305, 323, 323, 326, 326, 336, 336, 351, 356, 356, 379, 481, 481, 492, 492, 530, 536, 544, 546, 546, 550, 551, 551, 583, 583, 601, 601, 650, 650, 662, 662, 699, 703, 714, 716], "ζ = 1/4*": [32, 32, 47, 87, 87, 120, 151, 151, 172, 172, 202, 208, 215, 229, 229, 232, 254, 254, 299, 300, 323, 323, 324, 324, 341, 341, 354, 354, 358, 377, 483, 483, 490, 490, 530, 534, 545, 547, 547, 550, 551, 551, 585, 585, 598, 598, 652, 652, 661, 661, 700, 702, 715, 716], "ζ = 1/2": [62, 62, 62, 62, 88, 88, 163, 163, 163, 163, 205, 205, 226, 226, 241, 241, 241, 241, 296, 296, 323, 323, 323, 323, 349, 349, 349, 349, 369, 369, 486, 486, 486, 486, 532, 532, 548, 548, 549, 549, 549, 549, 591, 591, 591, 591, 657, 657, 657, 657, 701, 701, 716, 716]}}, "density_of_states": {"bin_width_cm-1": 40, "percent_of_modes": [0, 2, 6, 9, 7, 5, 6, 8, 10, 4, 0, 0, 11, 8, 8, 6, 8, 5]}, "mean_frequency_cm-1": 390, "mean_frequency_by_element_cm-1": {"Y": 171, "Rh": 266, "Te": 255, "O": 469}, "debye_temperature_of_the_mean_frequency_K": 747, "widest_gap_cm-1": 88, "branch_groups": [{"branches": 30, "range_cm-1": [0, 393], "kinetic_energy_percent": {"O": 46, "Y": 20, "Te": 18, "Rh": 16}}, {"branches": 24, "range_cm-1": [481, 720], "kinetic_energy_percent": {"O": 92}}], "zero_point_energy_meV_per_atom": 72.4, "vibrational_free_energy_meV_per_atom": {"50 K": 72, "100 K": 71, "200 K": 64, "298 K": 49, "600 K": -29, "1000 K": -189}, "vibrational_entropy_J_per_K_mol_atoms": {"50 K": 0.9, "100 K": 3.8, "200 K": 10.8, "298 K": 17.3, "600 K": 31.9, "1000 K": 43.9}, "isochoric_heat_capacity_J_per_K_mol_atoms": {"50 K": 2.2, "100 K": 6.7, "200 K": 13.9, "298 K": 18.3, "600 K": 22.9, "1000 K": 24.2}, "isochoric_specific_heat_at_298_K_J_per_g_K": 0.396, "mean_on_site_force_constant_N_per_m": {"Y": 179, "Rh": 560, "Te": 688, "O": 235}, "rms_displacement_along_one_axis_at_298_K_Å": {"Y": 0.067, "Rh": 0.055, "Te": 0.055, "O": 0.077}, "rms_displacement_along_one_axis_at_0_K_Å": {"Y": 0.036, "Rh": 0.029, "Te": 0.028, "O": 0.053}, "rms_displacement_by_axis_at_298_K_Å": {"Y": {"c": 0.062, "perpendicular to c": 0.069}, "Rh": {"c": 0.063, "perpendicular to c": 0.051}, "Te": {"c": 0.061, "perpendicular to c": 0.051}, "O": {"c": 0.081, "perpendicular to c": 0.075}}}, "ground_state": {"method": "r²SCAN", "program": "dft", "energy_above_hull_meV_per_atom": 0, "magnetic_order": "none"}, "notes_on_the_results": {"notes": ["The optical frequencies at Γ are without the shift of the longitudinal modes, which takes none above the highest.", "The zone's boundary is listed only where a wave doubles the cell. The softest mode there has 32% of its kinetic energy on Te, 26% on Rh, 23% on O and 19% on Y, and moves the atoms mostly perpendicular to c."]}, "run_times": {"this_property": ["r²SCAN single point (18 atoms, 96 k-points): 11 s on 4 vCPUs (AMD EPYC).", "r²SCAN single point, 47 runs: from 10 s (18 atoms, 96 k-points) to 30 s (36 atoms, 48 k-points) on 16 vCPUs (AMD EPYC), summing to 16 min.", "r²SCAN DFPT permittivity and Born charges with their ground state (18 atoms, 75 k-points, further k-points of its own for the field's response): 15 s on 16 vCPUs (AMD EPYC).", "phonopy, phonon spectrum and thermal properties from given force constants (18 atoms): 6 s on 4 vCPUs (AMD EPYC).", "phonopy, phonon density of states from given force constants (18 atoms): 3 s on 4 vCPUs (AMD EPYC).", "phonopy, phonon dispersion from given force constants (18 atoms): 2 s on 4 vCPUs (AMD EPYC).", "Together these used 4.3 vCPU-hours."]}}